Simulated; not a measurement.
{"material": "amorphous Al₅₄Si₄₆ oxide", "family": "silicate, aluminate and oxynitride glasses", "design": {"Al": 54, "Mg": 0, "Sr": 0, "La": 0, "Y": 0, "Sc": 0, "Ta": 0, "Ti": 0, "nitrogen": 0}, "nominal_atomic_percent": {"Al": 19.78, "Si": 16.85, "O": 63.37}, "method": "One small cell of this glass, which a learned potential quenched from the melt. r²SCAN in the DFT code relaxed the atoms without spin, in a cell whose volume the potential had set, and HSE06 was run on the result. A gap lies between a cell's highest filled and lowest empty levels at Γ, so tail and defect states count. The formation energy is from the elements' crystals and O₂ and N₂ molecules, with no correction. The quench is many orders of magnitude faster than any real melt's, and the glass has no hydrogen or pores, so a deposited film may be denser or lighter. This composition may crystallise or unmix when it is really melted.", "check_against_measurements": "None of these values has been checked against measurements.", "atoms_in_the_cell": {"Al": 16, "O": 50, "Si": 13}, "shows_crystalline_order": false, "formation_energy_ev_per_atom": -3.003, "r2scan_gap_ev": 4.769, "hse06_gap_ev": 5.887, "relaxation": {"converged": true, "steps": 7, "energy_change_ev": -0.094, "largest_force_left_ev_per_angstrom": 0.053}, "structure_from_the_learned_potential": {"cubic_cell_side_angstrom": 10.13, "positions_angstrom": {"Al": [[0.628, 4.493, 2.263], [4.737, 3.743, 2.209], [1.041, 4.267, 9.115], [1.903, 7.805, 2.77], [3.881, 5.058, 9.542], [7.963, 3.467, 1.208], [0.936, 0.443, 6.183], [1.895, 10.089, 8.902], [7.589, 4.284, 3.623], [6.751, 0.498, 7.431], [4.379, 0.725, 9.406], [2.65, 5.389, 3.781], [2.541, 2.369, 4.009], [3.465, 4.078, 6.714], [5.95, 9.922, 4.307], [2.504, 2.44, 1.096]], "O": [[8.333, 4.495, 10.044], [1.076, 8.591, 9.394], [1.547, 0.975, 4.52], [7.2, 0.534, 5.601], [3.646, 2.339, 2.632], [0.103, 5.893, 8.998], [8.031, 1.779, 1.055], [6.462, 0.527, 2.855], [6.514, 3.794, 2.234], [8.011, 7.873, 5.421], [1.244, 1.514, 2.072], [5.854, 6.652, 6.392], [5.192, 4.144, 6.728], [2.685, 4.318, 8.328], [2.557, 0.278, 7.038], [5.588, 1.044, 0.401], [2.545, 5.189, 5.686], [7.695, 5.296, 7.644], [0.759, 9.087, 2.849], [3.937, 3.769, 0.615], [9.035, 4.219, 2.5], [1.899, 7.182, 7.332], [1.404, 6.081, 2.537], [9.219, 0.863, 3.702], [2.483, 7.267, 4.45], [3.207, 8.277, 1.736], [7.924, 1.6, 8.062], [9.438, 7.755, 7.611], [1.249, 3.81, 0.701], [5.822, 8.215, 4.261], [7.508, 9.367, 0.748], [7.112, 5.78, 4.221], [3.227, 2.505, 5.835], [7.876, 7.099, 9.655], [6.656, 9.178, 8.37], [5.39, 5.493, 8.84], [5.441, 7.875, 0.266], [0.236, 9.114, 5.648], [3.137, 6.588, 9.894], [0.198, 6.504, 5.493], [4.532, 0.385, 5.12], [10.117, 3.269, 8.209], [0.433, 0.693, 8.061], [7.805, 2.963, 4.702], [4.956, 1.086, 7.655], [9.614, 1.665, 6.103], [4.202, 4.98, 3.263], [2.733, 1.402, 9.748], [3.569, 9.259, 9.362], [1.626, 3.839, 3.619]], "Si": [[6.639, 7.074, 5.013], [3.81, 7.962, 0.287], [8.404, 1.519, 4.934], [0.667, 7.406, 8.426], [0.608, 0.51, 3.162], [9.477, 7.841, 5.984], [8.411, 5.718, 9.05], [3.859, 1.032, 6.378], [6.898, 0.658, 1.307], [6.859, 8.377, 9.77], [9.461, 1.893, 7.796], [6.045, 5.369, 7.381], [1.789, 6.651, 5.806]]}}, "structure_relaxed_by_dft": {"cubic_cell_side_angstrom": 10.13, "positions_angstrom": {"Al": [[0.63, 4.5, 2.272], [4.744, 3.745, 2.23], [1.038, 4.268, 9.12], [1.89, 7.819, 2.743], [3.897, 5.055, 9.556], [7.969, 3.464, 1.225], [0.939, 0.432, 6.182], [1.905, 10.065, 8.916], [7.583, 4.296, 3.634], [6.767, 0.485, 7.433], [4.398, 0.7, 9.414], [2.659, 5.399, 3.764], [2.529, 2.361, 3.977], [3.456, 4.094, 6.702], [5.951, 9.916, 4.283], [2.532, 2.453, 1.095]], "O": [[8.337, 4.483, 10.044], [1.064, 8.575, 9.408], [1.551, 0.964, 4.52], [7.205, 0.516, 5.602], [3.654, 2.333, 2.625], [0.081, 5.891, 8.981], [8.058, 1.776, 1.058], [6.479, 0.549, 2.849], [6.52, 3.791, 2.241], [7.991, 7.905, 5.43], [1.257, 1.54, 2.099], [5.856, 6.663, 6.414], [5.184, 4.169, 6.702], [2.689, 4.335, 8.337], [2.568, 0.266, 7.02], [5.616, 1.028, 0.389], [2.533, 5.213, 5.685], [7.694, 5.281, 7.634], [0.74, 9.101, 2.822], [3.943, 3.767, 0.629], [9.039, 4.209, 2.516], [1.868, 7.189, 7.322], [1.435, 6.08, 2.507], [9.221, 0.888, 3.693], [2.463, 7.266, 4.435], [3.204, 8.316, 1.731], [7.937, 1.584, 8.082], [9.421, 7.779, 7.609], [1.254, 3.819, 0.701], [5.793, 8.21, 4.267], [7.526, 9.367, 0.739], [7.11, 5.788, 4.251], [3.223, 2.51, 5.832], [7.847, 7.084, 9.644], [6.636, 9.17, 8.367], [5.412, 5.474, 8.855], [5.439, 7.888, 0.273], [0.24, 9.104, 5.651], [3.154, 6.57, 9.935], [0.17, 6.517, 5.483], [4.53, 0.413, 5.095], [0.009, 3.234, 8.221], [0.438, 0.663, 8.055], [7.77, 2.955, 4.709], [4.959, 1.088, 7.65], [9.612, 1.66, 6.104], [4.217, 4.966, 3.305], [2.744, 1.391, 9.75], [3.564, 9.246, 9.345], [1.637, 3.85, 3.618]], "Si": [[6.626, 7.089, 5.033], [3.817, 7.959, 0.291], [8.393, 1.524, 4.931], [0.644, 7.417, 8.42], [0.6, 0.515, 3.159], [9.454, 7.842, 5.984], [8.391, 5.7, 9.045], [3.868, 1.035, 6.374], [6.929, 0.652, 1.299], [6.857, 8.378, 9.775], [9.472, 1.863, 7.797], [6.045, 5.37, 7.386], [1.764, 6.666, 5.791]]}}, "run_times": ["a learned potential's quench at 7 K/ps in LAMMPS, 4 melts to a run, 4 runs (396 to 404 atoms): 3,331 to 4,284 s each on 4 vCPUs (AMD EPYC, Intel Xeon).", "a learned potential's quench of 6 small cells in LAMMPS (82 atoms): 185 s on 4 vCPUs (Intel Xeon).", "r²SCAN relaxation, 6 runs (79 to 82 atoms): 11 to 71 s each on 16 vCPUs (AMD EPYC).", "r²SCAN single point, 6 runs (79 to 82 atoms): 5 to 10 s each on 16 vCPUs (AMD EPYC).", "HSE06 single point, 6 runs (79 to 82 atoms): 19 to 27 s each on 16 vCPUs (AMD EPYC)."]}